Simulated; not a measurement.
{"material": "Fm-3m NdS(100) on I-43d Th₃P₄(100)", "family": "metals on semiconductors and insulators", "design": {"substrate": "Th3P4", "film": "NdS", "fit": 1}, "method": "One abrupt interface between two stoichiometric slabs in vacuum, at 0 K, with the film strained to the substrate. Indices are on the axes of each space group's standard setting. Each crystal was relaxed beforehand in r²SCAN+rVV10 in VASP. The learned potential PET-MAD ranked its faces and endings, and with D3 chose the arrangement, and but for magnetic metals and some other magnets set the film's thinning and inner displacements and each slab's far face, which DFT holds as they are. r²SCAN+rVV10 in our DFT code (PAW, 480 eV, dipole correction) relaxed up to 6 Å on each side of the interface, and the same atoms of each slab alone, for up to three pairs of endings. The values are those of the pair with the highest work of separation less the cost of its two cuts, which is the potential's less what the bare slabs gain in DFT. Band edges are those of the unstrained bulk crystals in HSE06, plus any spin–orbit shift from r²SCAN in VASP, lined up by the atoms' potentials in each slab's middle, and followed to the interface along any field there.", "check_against_measurements": {"summary": "The barriers were compared with published measurements on 249 pairs, whatever face was measured and with a pair's two barriers related by its measured gap, and were 0.45 eV off for electrons and 0.53 for holes (root mean square), with the largest misses on wide gaps. Their differences between two substrates under one metal beat predicting none, though for electrons only narrowly without the gaps of over 5 eV, but those between two metals on one substrate didn't: they were 0.44 eV off against 0.38, though 70% of those measured at 0.2 eV or more had the right sign. The works were compared with those of 62 pairs, mostly from liquid drops on ceramics or glass and then raised by 28% (the median by which the solid metals' calculated surface energies exceed their liquids' measured surface tensions), and were 0.76 J/m² too high on average, most of all on nitrides, SiC and diamond, and their differences were worse than predicting none (1.04 against 0.54 J/m²). The dipole is unchecked. Where two metals' barriers were calculated to differ by 0.65 eV or more, the measured difference was typically a third of that, so a ranking of metals is the calculation's, and may not hold in real contacts. The 25 electron barriers that were calculated at 0.6 eV or less, with 1.5 eV or more for holes, were 0.5 eV too low on average. About a fifth of the library was added after this comparison: most of its magnets, ordered alloys and semimetals, every crystal of over 24 atoms, and those with Pr, Nd or a noble gas. Eleven electron barriers with those metals, seven of them Cr's, were then 0.77 eV off, or 0.43 without Cr on BN, which was 2.2 eV too low. Three more were stopped unfinished.", "properties": {"electron barrier": {"bar": "missed, with an error in a change of substrate of 0.63 eV, against a bar of 0.40 and 1.31 for predicting no change", "least_change_taken_as_resolved": "0.65 eV"}, "hole barrier": {"bar": "missed, with an error in a change of substrate of 0.80 eV, against a bar of 0.40 and 1.71 for predicting no change", "least_change_taken_as_resolved": "0.8 eV"}}, "failed": {"a barrier's change between two metals on one substrate": "an error of 0.44 eV, against a bar of 0.40 and 0.38 for predicting no change", "work of separation": "an error in a change of 1.04 J/m², against a bar of 0.45 and 0.54 for predicting no change"}}, "warnings": ["The 4f electrons of Nd are held in the core, as for a trivalent atom, by pslibrary's PAW files with an added f projector that was set by agreement with VASP.", "Nothing tests how far the two crystals would react in time, or whether this interface could be grown. Other faces, endings or oxygen contents can give very different values."], "caution": "Some of these results are doubtful; see the notes after them.", "substrate": {"formula": "Th3P4", "space_group": "I-43d", "lattice_lengths_A": [8.649, 8.649, 8.649], "face": "(100)", "cells_in_the_ending": 1, "outer_planes_before_relaxing": "Th, P₂ at 0.7 Å, Th at 1.1 Å, P₂ at 1.5 Å (the cut goes through a plane of Th₂, and leaves it partly filled, with Th)", "on_the_relaxed_bare_face": "each element's outermost atom lies at a depth of 0.0 Å for Th and 0.2 Å for P", "hse06_gap_eV": 0.55, "r2scan_rvv10_gap_without_spin_orbit_coupling_eV": 0.49, "spin_orbit_coupling_included": true, "bare_ionisation_energy_eV": 3.92, "bare_electron_affinity_eV": 3.38}, "film": {"formula": "NdS", "space_group": "Fm-3m", "lattice_lengths_A": [5.735, 5.735, 5.735], "face": "(100)", "cells_in_the_ending": 1, "outer_planes_before_relaxing": "NdS, NdS at 2.9 Å", "on_the_relaxed_bare_face": "each element's outermost atom lies at a depth of 0.0 Å for S and 0.4 Å for Nd", "note": "The lattice lengths are the unstrained crystal's, and the bare levels the strained film's.", "bare_work_function_eV": 2.29}, "fit": "5 cells of NdS(100) on 1 of Th₃P₄(100), with [031] along [001], in 74.8 Å² and 127 atoms; the film is strained by −4.6% and −4.6% in the plane and +0.4% along its normal", "values": {"electron_barrier_eV": -0.27, "hole_barrier_eV": 0.81, "work_of_separation_J_per_m2": 1.3, "shortest_distance_across_A": 2.87, "interface_dipole_eV": -0.82}, "standard_errors": {"electron_barrier_eV": 0.27, "hole_barrier_eV": 0.27, "interface_dipole_eV": 0.27}, "definitions": {"electron_barrier_eV": "The substrate's conduction edge less the Fermi level.", "hole_barrier_eV": "The Fermi level less the substrate's valence edge.", "work_of_separation_J_per_m2": "The energy to part the interface into two relaxed slabs, with the film still strained.", "shortest_distance_across_A": "The shortest distance between an atom of the substrate and one of the film.", "interface_dipole_eV": "How far joining raises the film's levels against the substrate's, from where a common vacuum level puts them.", "standard_errors": "Rough allowances for tied endings, a field in a slab, charge in r²SCAN's bands or a semimetal's gap on the k-mesh. They aren't statistical, and leave out the method's own error."}, "search": ["the learned potential PET-MAD, with D3's dispersion, relaxed 32 placings, and has a work of separation of 1.61 J/m² for this one", "Th₃P₄ ends, before relaxing and in one cell of its face, in Th, P₂ at 0.7 Å, Th at 1.1 Å, P₂ at 1.5 Å (the cut goes through a plane of Th₂, and leaves it partly filled, with Th)", "NdS ends, before relaxing and in one cell of its face, in NdS, NdS at 2.9 Å", "the potential has no spin, and was given La in place of Nd"], "other_endings": [], "bonding": "shortest distance across 2.87 Å (Nd–P, the film's atom first); contacts within 1.17 times their covalent radii and 0.7 Å of both atoms' shortest: Nd–P 10.7 per nm² at 2.87–3.32 Å, S–Th 4.0 per nm² at 3.10–3.30 Å, Nd–Th 2.7 per nm² at 3.35–3.56 Å", "structure": {"cell_A": [[8.649, 0.0, 0.0], [0.0, 8.649, 0.0], [0.0, 0.0, 51.2]], "symbols": "Th P P Th P P Th Th P P Th P P Th Th P P Th P P Th Th P P Th P P Th Th P P Th P P Th Th P P Th P P Th Th P P Th P P Th Th P P Th P P Th Th P P Th P P Th Th P P Th P P Th Th P P Th P P Th Nd S Nd S Nd S Nd S Nd S Nd S Nd S Nd S Nd S Nd S Nd S Nd S Nd S Nd S Nd S Nd S Nd S Nd S Nd S Nd S Nd S Nd S Nd S Nd S Nd S", "substrate_atoms": 77, "positions_from_the_learned_potential_A": [[4.01, 1.07, 6.65], [1.47, 1.74, 7.01], [3.3, 7.07, 6.81], [2.15, 4.5, 7.62], [8.04, 4.97, 7.89], [4.91, 3.61, 7.72], [7.56, 2.2, 8.51], [5.56, 6.39, 8.47], [7.95, 8.01, 9.13], [4.98, 0.6, 9.18], [2.08, 8.62, 9.52], [1.49, 2.85, 10.02], [2.86, 5.87, 10.01], [8.64, 5.42, 10.68], [4.31, 3.22, 10.65], [5.81, 5.82, 11.3], [7.16, 2.82, 11.29], [6.49, 8.65, 11.71], [3.65, 0.68, 12.13], [0.68, 7.97, 12.13], [3.24, 6.49, 12.81], [1.08, 2.16, 12.81], [3.65, 3.65, 13.49], [0.68, 5.0, 13.49], [6.49, 4.32, 13.89], [5.81, 7.17, 14.29], [7.17, 1.48, 14.29], [4.32, 1.08, 14.97], [0.0, 7.57, 14.97], [1.48, 1.48, 15.65], [2.84, 7.17, 15.65], [2.16, 4.32, 16.05], [7.97, 5.0, 16.45], [5.0, 3.65, 16.45], [7.57, 2.16, 17.13], [5.41, 6.49, 17.13], [7.97, 7.97, 17.81], [5.0, 0.68, 17.81], [2.16, 0.0, 18.21], [1.48, 2.84, 18.62], [2.84, 5.81, 18.62], [0.0, 5.41, 19.29], [4.32, 3.24, 19.29], [5.81, 5.81, 19.97], [7.17, 2.84, 19.97], [6.49, 0.0, 20.38], [3.65, 0.68, 20.78], [0.68, 7.97, 20.78], [3.24, 6.49, 21.46], [1.08, 2.16, 21.46], [3.65, 3.65, 22.13], [0.68, 5.0, 22.13], [6.49, 4.32, 22.54], [5.81, 7.17, 22.94], [7.17, 1.48, 22.94], [4.32, 1.08, 23.62], [0.0, 7.57, 23.62], [1.48, 1.48, 24.3], [2.84, 7.17, 24.3], [2.17, 4.33, 24.68], [7.96, 4.96, 25.08], [4.98, 3.67, 25.12], [7.56, 2.14, 25.79], [5.4, 6.49, 25.75], [8.0, 7.96, 26.41], [4.98, 0.69, 26.39], [2.18, 8.6, 26.84], [1.5, 2.82, 27.2], [2.87, 5.88, 27.44], [0.02, 5.33, 27.78], [4.34, 3.33, 27.87], [5.78, 5.82, 28.63], [7.07, 2.81, 28.82], [6.45, 8.54, 28.78], [3.72, 0.89, 29.34], [0.49, 7.71, 29.54], [0.97, 1.84, 29.75], [5.22, 1.66, 44.14], [4.35, 4.25, 44.55], [4.35, 4.25, 41.31], [5.21, 1.66, 41.28], [5.21, 1.66, 38.33], [4.35, 4.25, 38.33], [4.38, 4.27, 35.25], [6.95, 5.15, 35.35], [5.18, 1.75, 31.76], [4.48, 4.5, 32.12], [6.95, 5.12, 44.14], [6.08, 7.71, 44.55], [6.08, 7.71, 41.31], [6.94, 5.12, 41.28], [6.94, 5.12, 38.33], [6.08, 7.71, 38.33], [6.04, 7.71, 35.1], [8.64, 8.58, 35.4], [7.13, 5.13, 31.15], [5.93, 7.67, 31.93], [1.76, 3.39, 44.14], [0.89, 5.98, 44.55], [0.89, 5.98, 41.31], [1.75, 3.39, 41.28], [1.75, 3.39, 38.33], [0.89, 5.98, 38.33], [0.89, 5.99, 35.38], [3.49, 6.84, 35.4], [1.93, 3.44, 32.64], [1.0, 5.97, 32.45], [3.49, 6.85, 44.14], [2.62, 0.79, 44.55], [2.62, 0.79, 41.31], [3.48, 6.85, 41.28], [3.48, 6.85, 38.33], [2.62, 0.79, 38.33], [2.62, 0.79, 35.37], [5.22, 1.66, 35.1], [3.24, 6.85, 30.54], [2.61, 0.66, 32.4], [0.03, 8.58, 44.14], [7.81, 2.52, 44.55], [7.81, 2.52, 41.31], [0.02, 8.58, 41.28], [0.02, 8.58, 38.33], [7.81, 2.52, 38.33], [7.81, 2.54, 35.32], [1.77, 3.39, 35.46], [8.61, 8.5, 32.47], [7.9, 2.59, 32.29]], "relaxed_positions_A": [[4.01, 1.07, 6.65], [1.47, 1.74, 7.01], [3.3, 7.07, 6.81], [2.15, 4.5, 7.62], [8.04, 4.97, 7.89], [4.91, 3.61, 7.72], [7.56, 2.2, 8.51], [5.56, 6.39, 8.47], [7.95, 8.01, 9.13], [4.98, 0.6, 9.18], [2.08, 8.62, 9.52], [1.49, 2.85, 10.02], [2.86, 5.87, 10.01], [8.64, 5.42, 10.68], [4.31, 3.22, 10.65], [5.81, 5.82, 11.3], [7.16, 2.82, 11.29], [6.49, 8.65, 11.71], [3.65, 0.68, 12.13], [0.68, 7.97, 12.13], [3.24, 6.49, 12.81], [1.08, 2.16, 12.81], [3.65, 3.65, 13.49], [0.68, 5.0, 13.49], [6.49, 4.32, 13.89], [5.81, 7.17, 14.29], [7.17, 1.48, 14.29], [4.32, 1.08, 14.97], [0.0, 7.57, 14.97], [1.48, 1.48, 15.65], [2.84, 7.17, 15.65], [2.16, 4.32, 16.05], [7.97, 5.0, 16.45], [5.0, 3.65, 16.45], [7.57, 2.16, 17.13], [5.41, 6.49, 17.13], [7.97, 7.97, 17.81], [5.0, 0.68, 17.81], [2.16, 0.0, 18.21], [1.48, 2.84, 18.62], [2.84, 5.81, 18.62], [0.0, 5.41, 19.29], [4.32, 3.24, 19.29], [5.81, 5.81, 19.97], [7.17, 2.84, 19.97], [6.49, 0.0, 20.38], [3.65, 0.68, 20.78], [0.68, 7.97, 20.78], [3.24, 6.49, 21.46], [1.08, 2.16, 21.46], [3.65, 3.65, 22.13], [0.68, 5.0, 22.13], [6.49, 4.32, 22.54], [5.81, 7.17, 22.94], [7.17, 1.48, 22.94], [4.32, 1.08, 23.62], [0.0, 7.57, 23.62], [1.48, 1.48, 24.3], [2.84, 7.17, 24.3], [2.19, 4.33, 24.68], [7.98, 4.99, 25.1], [5.0, 3.65, 25.15], [7.57, 2.16, 25.79], [5.42, 6.51, 25.77], [8.0, 7.95, 26.44], [5.02, 0.71, 26.41], [2.21, 8.6, 26.83], [1.54, 2.84, 27.2], [2.9, 5.88, 27.39], [0.07, 5.34, 27.86], [4.36, 3.32, 27.96], [5.78, 5.85, 28.66], [7.16, 2.83, 28.75], [6.45, 8.6, 28.86], [3.77, 0.87, 29.4], [0.48, 7.72, 29.56], [1.03, 1.86, 29.8], [5.14, 1.7, 43.92], [4.27, 4.3, 44.33], [4.27, 4.3, 41.09], [5.13, 1.7, 41.05], [5.14, 1.71, 38.1], [4.27, 4.3, 38.1], [4.3, 4.31, 35.08], [6.88, 5.17, 35.19], [5.02, 1.73, 32.12], [4.41, 4.51, 32.13], [6.87, 5.16, 43.92], [6.0, 7.76, 44.33], [6.0, 7.76, 41.09], [6.86, 5.16, 41.05], [6.87, 5.17, 38.1], [6.0, 7.76, 38.1], [5.97, 7.75, 35.02], [8.57, 8.62, 35.28], [7.03, 5.12, 31.15], [5.83, 7.66, 31.96], [1.68, 3.43, 43.92], [0.81, 6.03, 44.33], [0.81, 6.03, 41.09], [1.67, 3.43, 41.05], [1.68, 3.44, 38.1], [0.81, 6.03, 38.1], [0.82, 6.03, 35.19], [3.4, 6.89, 35.23], [1.81, 3.57, 32.57], [0.88, 6.05, 32.39], [3.41, 6.89, 43.92], [2.54, 0.84, 44.33], [2.54, 0.84, 41.09], [3.4, 6.89, 41.05], [3.41, 6.9, 38.1], [2.54, 0.84, 38.1], [2.52, 0.84, 35.16], [5.14, 1.7, 35.1], [3.17, 6.8, 30.42], [2.42, 0.78, 32.35], [-0.05, 8.62, 43.92], [7.73, 2.57, 44.33], [7.73, 2.57, 41.09], [-0.06, 8.62, 41.05], [-0.05, 8.63, 38.1], [7.73, 2.57, 38.1], [7.74, 2.57, 35.11], [1.69, 3.44, 35.32], [8.47, 8.49, 32.46], [7.79, 2.59, 32.24]], "largest_force_eV_per_A": 0.062}, "notes_on_the_results": {"known_limit": "Against measurements of liquid metals on crystals with a gap, this method's works of separation did worse than predicting no change. They are those of ideal, clean faces, and can be many times the measured ones, above all on diamond, SiC and nitrides. ", "warnings": ["Th₃P₄'s bare levels, and so the dipole, are those of its partly filled plane, and may be far from a real surface's. So may the line-up, where the crystals hardly bond.", "The Fermi level has reached r²SCAN's own conduction band, whose carriers hold it back, so the barriers are less sure. The edges are read just behind the relaxed atoms.", "A negative barrier's size isn't reliable, since the edges were corrected after the charge had settled, and the k-mesh misses the band's extremum. It means that there is little or no barrier, and that the other is about the gap.", "The joined cell has rearranged, moving an atom of Nd in NdS by 1.9 Å, and another search could end elsewhere."]}, "run_times": ["structure search with the learned potential PET-MAD and D3 (127 atoms): 178 s on 16 vCPUs (AMD EPYC).", "r²SCAN+rVV10 potentials and edges of a bulk crystal in our DFT code (14 atoms): 12 s on 16 vCPUs (AMD EPYC).", "HSE06 band edges of a bulk crystal in our DFT code (14 atoms): 38 s on 16 vCPUs (AMD EPYC).", "r²SCAN+rVV10 relaxation of a slab in our DFT code, 3 runs (50 to 127 atoms): 31 to 390 s each on 16 vCPUs (AMD EPYC).", "r²SCAN+rVV10 single point of a slab in our DFT code, 3 runs (50 to 127 atoms): 31 to 591 s each on 16 vCPUs (AMD EPYC, Intel Xeon)."]}